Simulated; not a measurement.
{"material": "Pnma SrY₂O₄(001) on Pnma Ca₂GeO₄(100)", "family": "junctions of semiconductors and insulators", "design": {"substrate": "Ca2GeO4", "film": "SrY2O4", "fit": 1}, "method": "One abrupt interface between two stoichiometric slabs in vacuum, at 0 K, with the film strained to the substrate. Indices are on the axes of each space group's standard setting. Each crystal was relaxed beforehand in r²SCAN+rVV10 in VASP. The learned potential PET-MAD ranked its faces and endings, and with D3 chose the arrangement, and but for magnetic metals and some other magnets set the film's thinning and inner displacements and each slab's far face, which DFT holds as they are. r²SCAN+rVV10 in our DFT code (PAW, 480 eV, dipole correction) relaxed up to 6 Å on each side of the interface, and the same atoms of each slab alone, for up to three pairs of endings. The values are those of the pair with the highest work of separation less the cost of its two cuts, which is the potential's less what the bare slabs gain in DFT. Band edges are those of the unstrained bulk crystals in HSE06, plus any spin–orbit shift from r²SCAN in VASP, lined up by the atoms' potentials in each slab's middle, and followed to the interface along any field there.", "check_against_measurements": {"summary": "The valence offsets were compared with published measurements on 103 pairs, whatever face was measured, and the conduction offsets on 40, many of them derived from measured gaps. They were 0.91 and 0.93 eV off (root mean square). Half of the valence offsets were within 0.38 eV, but 19 missed by over 1 eV, and the worst by 3.9 eV. Sorted afterwards, those with a face that is said to be made neutral by a partly filled plane, or with a warning of a field, did no better than predicting no change, and those with a gap of over 6 eV were about 1.2 eV off. The work and the dipole are unchecked. About a fifth of the library was added after this comparison: most of its magnets, ordered alloys and semimetals, every crystal of over 24 atoms, and those with Pr, Nd or a noble gas.", "properties": {"valence offset": {"bar": "missed, with a mean error in a change of 0.92 eV, against a bar of 0.35 and 1.76 for predicting no change", "least_change_taken_as_resolved": "0.95 eV"}, "conduction offset": {"bar": "missed, with a mean error in a change of 0.70 eV, against a bar of 0.35 and 1.42 for predicting no change", "least_change_taken_as_resolved": "0.95 eV"}}}, "warnings": ["Only those faces of Ca₂GeO₄ that have small cells were tried, so it may have one of lower energy.", "Only those faces of SrY₂O₄ that have small cells were tried, so it may have one of lower energy.", "Nothing tests how far the two crystals would react in time, or whether this interface could be grown. Other faces, endings or oxygen contents can give very different values."], "substrate": {"formula": "Ca2GeO4", "space_group": "Pnma", "lattice_lengths_A": [11.354, 6.769, 5.237], "face": "(100)", "cells_in_the_ending": 1, "outer_planes_before_relaxing": "Ca, O₂ at 0.6 Å, GeO at 1.4 Å, O at 2.0 Å", "on_the_relaxed_bare_face": "each element's outermost atom lies at a depth of 0.0 Å for Ca, 0.4 Å for O and 1.1 Å for Ge", "hse06_gap_eV": 5.45, "r2scan_rvv10_gap_without_spin_orbit_coupling_eV": 4.23, "spin_orbit_coupling_included": true, "bare_ionisation_energy_eV": 5.59, "bare_electron_affinity_eV": 0.13}, "film": {"formula": "SrY2O4", "space_group": "Pnma", "lattice_lengths_A": [10.03, 3.404, 11.889], "face": "(001)", "cells_in_the_ending": 1, "outer_planes_before_relaxing": "O, O at 0.5 Å, Sr at 0.8 Å, Y₂ at 1.3 Å", "on_the_relaxed_bare_face": "each element's outermost atom lies at a depth of 0.0 Å for O, 0.7 Å for Sr and 1.0 Å for Y", "note": "The lattice lengths are the unstrained crystal's, and the bare levels the strained film's.", "hse06_gap_eV": 5.3, "r2scan_rvv10_gap_without_spin_orbit_coupling_eV": 4.25, "spin_orbit_coupling_included": true, "bare_ionisation_energy_eV": 6.1, "bare_electron_affinity_eV": 0.8}, "fit": "2 cells of SrY₂O₄(001) on 2 of Ca₂GeO₄(100), with [010] along [010], in 70.9 Å² and 224 atoms; the film is strained by +4.4% and −0.6% in the plane and −1.0% along its normal", "values": {"valence_offset_eV": 0.73, "conduction_offset_eV": 0.58, "work_of_separation_J_per_m2": 0.99, "shortest_distance_across_A": 2.31, "interface_dipole_eV": 1.24, "alignment": "staggered (type II), with the lower conduction edge in Ca₂GeO₄ and the higher valence edge in SrY₂O₄"}, "standard_errors": {}, "definitions": {"valence_offset_eV": "The film's valence edge less the substrate's.", "conduction_offset_eV": "The film's conduction edge less the substrate's.", "work_of_separation_J_per_m2": "The energy to part the interface into two relaxed slabs, with the film still strained.", "shortest_distance_across_A": "The shortest distance between an atom of the substrate and one of the film.", "interface_dipole_eV": "How far joining raises the film's levels against the substrate's, from where a common vacuum level puts them."}, "search": ["the learned potential PET-MAD, with D3's dispersion, relaxed 32 placings, and has a work of separation of 1.10 J/m² for this one", "Ca₂GeO₄ ends, before relaxing and in one cell of its face, in Ca, O₂ at 0.6 Å, GeO at 1.4 Å, O at 2.0 Å", "SrY₂O₄ ends, before relaxing and in one cell of its face, in O, O at 0.5 Å, Sr at 0.8 Å, Y₂ at 1.3 Å"], "other_endings": [], "bonding": "shortest distance across 2.31 Å (O–Ca, the film's atom first); contacts within 1.17 times their covalent radii and 0.7 Å of both atoms' shortest: O–Ca 4.2 per nm² at 2.31–2.33 Å, Y–O 2.8 per nm² at 2.56 Å, Sr–O 2.8 per nm² at 2.60 Å", "structure": {"cell_A": [[0.0, 6.769, 0.0], [-10.474, 0.0, 0.0], [0.0, 0.0, 60.48]], "symbols": "Ca O O Ge O O Ca Ca O O Ge O O Ca Ca O O Ge O O Ca Ca O O Ge O O Ca Ca O O Ge O O Ca Ca O O Ge O O Ca Ca O O Ge O O Ca Ca O O Ge O O Ca Ca O O Ge O O Ca Ca O O Ge O O Ca Ca O O Ge O O Ca Ca O O Ge O O Ca Ca O O Ge O O Ca Ca O O Ge O O Ca Ca O O Ge O O Ca Ca O O Ge O O Ca O O Sr Y Y O O O O Y Y Sr O O O O Sr Y Y O O O O Y Y Sr O O O O Sr Y Y O O O O Y Y Sr O O O O Sr Y Y O O O O Y Y Sr O O O O Sr Y Y O O O O Y Y Sr O O O O Sr Y Y O O O O Y Y Sr O O O O Sr Y Y O O O O Y Y Sr O O O O Sr Y Y O O O O Y Y Sr O O", "substrate_atoms": 112, "positions_from_the_learned_potential_A": [[-2.45, 1.69, 7.65], [-1.52, 3.6, 8.03], [-1.52, 6.56, 8.03], [-2.18, 5.08, 8.74], [-3.9, 5.08, 8.94], [-3.75, 1.69, 9.34], [-5.19, 6.72, 9.84], [-5.19, 3.43, 9.84], [-1.42, 5.07, 10.37], [-1.23, 1.69, 10.85], [-2.97, 1.69, 10.97], [-3.74, 3.08, 11.72], [-3.73, 0.3, 11.72], [-2.64, 5.08, 12.3], [-0.04, 1.69, 12.98], [-1.13, 3.68, 13.63], [-1.13, 6.48, 13.63], [-0.36, 5.08, 14.4], [-3.85, 5.08, 14.44], [-4.13, 1.69, 14.96], [-2.62, 0.0, 15.49], [-2.62, 3.38, 15.49], [-1.11, 5.08, 16.02], [-1.39, 1.69, 16.55], [-4.88, 1.69, 16.58], [-4.11, 3.09, 17.35], [-4.11, 0.29, 17.35], [-5.2, 5.08, 18.0], [-2.58, 1.69, 18.66], [-1.49, 3.68, 19.3], [-1.49, 6.48, 19.3], [-2.26, 5.08, 20.07], [-4.0, 5.08, 20.11], [-3.73, 1.69, 20.64], [-5.24, 0.0, 21.17], [-5.24, 3.38, 21.17], [-1.51, 5.08, 21.7], [-1.23, 1.69, 22.22], [-2.98, 1.69, 22.26], [-3.75, 3.09, 23.03], [-3.75, 0.29, 23.03], [-2.66, 5.08, 23.67], [-0.06, 1.69, 24.34], [-1.19, 3.66, 24.97], [-1.19, 6.49, 24.97], [-0.4, 5.08, 25.66], [-3.84, 5.08, 25.95], [-4.03, 1.69, 26.55], [-2.53, 0.05, 26.99], [-2.54, 3.34, 27.0], [-1.13, 5.08, 27.3], [-1.18, 1.69, 27.91], [-4.95, 1.69, 28.09], [-4.4, 3.11, 29.0], [-4.41, 0.28, 29.0], [-5.35, 5.08, 28.97], [-7.68, 1.69, 7.65], [-6.76, 3.6, 8.03], [-6.76, 6.56, 8.03], [-7.42, 5.08, 8.74], [-9.14, 5.08, 8.94], [-8.99, 1.69, 9.34], [-10.43, 6.72, 9.84], [-10.43, 3.43, 9.84], [-6.66, 5.07, 10.37], [-6.47, 1.69, 10.85], [-8.2, 1.69, 10.97], [-8.97, 3.08, 11.72], [-8.97, 0.3, 11.72], [-7.88, 5.08, 12.3], [-5.28, 1.69, 12.98], [-6.37, 3.68, 13.63], [-6.37, 6.48, 13.63], [-5.6, 5.08, 14.4], [-9.09, 5.08, 14.44], [-9.36, 1.69, 14.96], [-7.86, 0.0, 15.49], [-7.86, 3.38, 15.49], [-6.35, 5.08, 16.02], [-6.62, 1.69, 16.55], [-10.11, 1.69, 16.58], [-9.34, 3.09, 17.35], [-9.34, 0.29, 17.35], [-10.43, 5.08, 18.0], [-7.81, 1.69, 18.66], [-6.72, 3.68, 19.3], [-6.72, 6.48, 19.3], [-7.5, 5.08, 20.07], [-9.24, 5.08, 20.11], [-8.97, 1.69, 20.64], [0.0, 0.0, 21.17], [0.0, 3.38, 21.17], [-6.74, 5.08, 21.7], [-6.47, 1.69, 22.22], [-8.22, 1.69, 22.26], [-8.99, 3.09, 23.03], [-8.99, 0.29, 23.03], [-7.9, 5.08, 23.67], [-5.19, 1.69, 24.38], [-6.29, 3.68, 24.86], [-6.29, 6.47, 24.86], [-5.55, 5.08, 25.64], [-9.14, 5.08, 25.72], [-9.35, 1.69, 26.29], [-7.83, 0.05, 26.66], [-7.83, 3.34, 26.66], [-6.47, 5.08, 27.18], [-6.6, 1.69, 27.64], [-9.91, 1.69, 28.0], [-9.09, 3.15, 28.62], [-9.09, 0.24, 28.62], [-10.33, 5.08, 29.0], [-5.4, 6.76, 52.83], [-8.63, 1.68, 52.09], [-3.14, 6.76, 52.1], [-9.94, 6.76, 51.75], [-6.35, 1.69, 51.9], [-1.16, 1.68, 51.64], [-4.17, 1.69, 50.66], [-6.81, 6.76, 50.19], [-10.09, 6.76, 49.61], [-4.8, 6.76, 49.19], [-1.17, 1.69, 49.16], [-8.13, 1.69, 48.87], [-2.54, 6.76, 48.44], [-5.44, 1.69, 47.96], [-0.21, 1.68, 47.17], [-7.84, 0.0, 46.66], [-3.0, 1.69, 46.37], [-6.41, 1.68, 45.97], [-10.05, 6.77, 45.91], [-4.84, 0.0, 45.53], [-1.69, 6.76, 44.9], [-9.6, 1.7, 44.35], [-6.45, 1.68, 43.72], [-1.25, 1.69, 43.33], [-4.88, 6.77, 43.28], [-8.29, 0.01, 42.88], [-3.45, 1.68, 42.59], [-0.61, 0.0, 42.08], [-5.84, 0.0, 41.28], [-8.69, 1.68, 40.77], [-3.05, 0.0, 40.49], [-10.12, 0.0, 40.08], [-6.48, 1.69, 40.03], [-1.21, 1.69, 39.65], [-4.36, 1.7, 39.01], [-6.93, 6.76, 38.46], [-10.08, 0.0, 37.83], [-4.81, 6.77, 37.45], [-1.18, 1.69, 37.4], [-8.24, 1.68, 36.99], [-2.61, 0.0, 36.7], [-5.44, 1.69, 36.19], [-0.01, 1.69, 35.52], [-7.77, 0.02, 34.97], [-2.99, 1.69, 34.43], [-6.42, 1.69, 34.17], [-9.97, 6.77, 34.23], [-4.99, 6.69, 33.69], [-1.58, 6.74, 33.38], [-9.5, 1.69, 32.64], [-6.44, 1.69, 31.74], [-1.14, 1.69, 31.57], [-4.73, 0.06, 31.49], [-8.4, 0.05, 31.1], [-3.35, 1.69, 31.74], [-0.43, 6.62, 30.63], [-5.4, 3.38, 52.83], [-8.63, 5.07, 52.09], [-3.14, 3.38, 52.1], [-9.94, 3.38, 51.75], [-6.35, 5.07, 51.9], [-1.16, 5.07, 51.64], [-4.17, 5.07, 50.66], [-6.81, 3.38, 50.19], [-10.09, 3.38, 49.61], [-4.8, 3.38, 49.19], [-1.17, 5.07, 49.16], [-8.13, 5.07, 48.87], [-2.54, 3.38, 48.44], [-5.44, 5.07, 47.96], [-0.21, 5.07, 47.17], [-7.84, 3.39, 46.66], [-3.0, 5.07, 46.37], [-6.41, 5.07, 45.97], [-10.05, 3.38, 45.91], [-4.84, 3.39, 45.53], [-1.69, 3.38, 44.9], [-9.6, 5.08, 44.35], [-6.45, 5.07, 43.72], [-1.25, 5.07, 43.33], [-4.88, 3.38, 43.28], [-8.29, 3.39, 42.88], [-3.45, 5.07, 42.59], [-0.61, 3.39, 42.08], [-5.84, 3.39, 41.28], [-8.69, 5.07, 40.77], [-3.05, 3.39, 40.49], [-10.12, 3.39, 40.08], [-6.48, 5.07, 40.03], [-1.21, 5.07, 39.65], [-4.36, 5.08, 39.01], [-6.93, 3.38, 38.46], [-10.08, 3.39, 37.83], [-4.81, 3.38, 37.45], [-1.18, 5.07, 37.4], [-8.24, 5.07, 36.99], [-2.61, 3.39, 36.7], [-5.44, 5.07, 36.19], [-0.01, 5.07, 35.52], [-7.77, 3.35, 34.97], [-3.07, 5.08, 34.62], [-6.47, 5.07, 34.25], [-9.97, 3.38, 34.23], [-4.99, 3.45, 33.69], [-1.58, 3.41, 33.38], [-9.24, 5.07, 32.75], [-6.39, 5.07, 31.04], [-1.33, 5.07, 31.84], [-4.73, 3.32, 31.49], [-8.4, 3.34, 31.1], [-3.47, 5.07, 31.34], [-0.43, 3.53, 30.63]], "relaxed_positions_A": [[-2.45, 1.69, 7.65], [-1.52, 3.6, 8.03], [-1.52, 6.56, 8.03], [-2.18, 5.08, 8.74], [-3.9, 5.08, 8.94], [-3.75, 1.69, 9.34], [-5.19, 6.72, 9.84], [-5.19, 3.43, 9.84], [-1.42, 5.07, 10.37], [-1.23, 1.69, 10.85], [-2.97, 1.69, 10.97], [-3.74, 3.08, 11.72], [-3.73, 0.3, 11.72], [-2.64, 5.08, 12.3], [-0.04, 1.69, 12.98], [-1.13, 3.68, 13.63], [-1.13, 6.48, 13.63], [-0.36, 5.08, 14.4], [-3.85, 5.08, 14.44], [-4.13, 1.69, 14.96], [-2.62, 0.0, 15.49], [-2.62, 3.38, 15.49], [-1.11, 5.08, 16.02], [-1.39, 1.69, 16.55], [-4.88, 1.69, 16.58], [-4.11, 3.09, 17.35], [-4.11, 0.29, 17.35], [-5.2, 5.08, 18.0], [-2.58, 1.69, 18.66], [-1.49, 3.68, 19.3], [-1.49, 6.48, 19.3], [-2.26, 5.08, 20.07], [-4.0, 5.08, 20.11], [-3.73, 1.69, 20.64], [-5.24, 0.0, 21.17], [-5.24, 3.38, 21.17], [-1.51, 5.08, 21.7], [-1.23, 1.69, 22.22], [-2.98, 1.69, 22.26], [-3.75, 3.09, 23.03], [-3.75, 0.29, 23.03], [-2.66, 5.08, 23.67], [-0.06, 1.69, 24.35], [-1.18, 3.66, 24.96], [-1.18, 6.49, 24.96], [-0.4, 5.08, 25.66], [-3.84, 5.08, 25.94], [-4.01, 1.69, 26.51], [-2.53, 0.05, 27.0], [-2.54, 3.33, 27.0], [-1.14, 5.08, 27.3], [-1.17, 1.69, 27.88], [-4.94, 1.69, 28.05], [-4.4, 3.1, 28.97], [-4.4, 0.28, 28.97], [-5.34, 5.08, 28.98], [-7.68, 1.69, 7.65], [-6.76, 3.6, 8.03], [-6.76, 6.56, 8.03], [-7.42, 5.08, 8.74], [-9.14, 5.08, 8.94], [-8.99, 1.69, 9.34], [-10.43, 6.72, 9.84], [-10.43, 3.43, 9.84], [-6.66, 5.07, 10.37], [-6.47, 1.69, 10.85], [-8.2, 1.69, 10.97], [-8.97, 3.08, 11.72], [-8.97, 0.3, 11.72], [-7.88, 5.08, 12.3], [-5.28, 1.69, 12.98], [-6.37, 3.68, 13.63], [-6.37, 6.48, 13.63], [-5.6, 5.08, 14.4], [-9.09, 5.08, 14.44], [-9.36, 1.69, 14.96], [-7.86, 0.0, 15.49], [-7.86, 3.38, 15.49], [-6.35, 5.08, 16.02], [-6.62, 1.69, 16.55], [-10.11, 1.69, 16.58], [-9.34, 3.09, 17.35], [-9.34, 0.29, 17.35], [-10.43, 5.08, 18.0], [-7.81, 1.69, 18.66], [-6.72, 3.68, 19.3], [-6.72, 6.48, 19.3], [-7.5, 5.08, 20.07], [-9.24, 5.08, 20.11], [-8.97, 1.69, 20.64], [0.0, 0.0, 21.17], [0.0, 3.38, 21.17], [-6.74, 5.08, 21.7], [-6.47, 1.69, 22.22], [-8.22, 1.69, 22.26], [-8.99, 3.09, 23.03], [-8.99, 0.29, 23.03], [-7.9, 5.08, 23.67], [-5.19, 1.69, 24.4], [-6.28, 3.69, 24.85], [-6.28, 6.47, 24.85], [-5.55, 5.08, 25.65], [-9.13, 5.08, 25.72], [-9.34, 1.69, 26.28], [-7.83, 0.04, 26.66], [-7.83, 3.34, 26.66], [-6.46, 5.08, 27.19], [-6.59, 1.69, 27.58], [-9.91, 1.69, 27.99], [-9.08, 3.15, 28.61], [-9.08, 0.24, 28.61], [-10.32, 5.08, 29.0], [-5.39, 6.76, 52.83], [-8.62, 1.69, 52.09], [-3.14, 6.76, 52.1], [-9.94, 6.76, 51.75], [-6.35, 1.69, 51.9], [-1.15, 1.69, 51.64], [-4.17, 1.69, 50.66], [-6.81, 6.77, 50.19], [-10.09, 6.76, 49.61], [-4.8, 6.76, 49.19], [-1.17, 1.69, 49.16], [-8.12, 1.69, 48.87], [-2.53, 6.76, 48.44], [-5.44, 1.69, 47.96], [-0.2, 1.69, 47.17], [-7.84, 0.0, 46.66], [-3.0, 1.69, 46.37], [-6.41, 1.69, 45.97], [-10.04, 6.77, 45.91], [-4.84, 0.0, 45.53], [-1.69, 6.76, 44.9], [-9.6, 1.7, 44.35], [-6.44, 1.69, 43.72], [-1.24, 1.69, 43.34], [-4.88, 6.77, 43.28], [-8.29, 0.01, 42.88], [-3.44, 1.68, 42.59], [-0.6, 0.0, 42.08], [-5.83, 0.0, 41.28], [-8.68, 1.69, 40.78], [-3.05, 0.0, 40.49], [-10.11, 0.0, 40.08], [-6.48, 1.69, 40.03], [-1.21, 1.69, 39.65], [-4.36, 1.7, 39.01], [-6.92, 6.76, 38.46], [-10.08, 0.0, 37.83], [-4.81, 6.77, 37.45], [-1.17, 1.69, 37.4], [-8.24, 1.69, 36.99], [-2.6, 0.0, 36.7], [-5.44, 1.69, 36.19], [-0.03, 1.69, 35.5], [-7.77, 0.02, 34.94], [-2.98, 1.69, 34.46], [-6.41, 1.69, 34.17], [-9.98, 6.77, 34.22], [-4.97, 6.7, 33.69], [-1.58, 6.75, 33.35], [-9.51, 1.69, 32.63], [-6.43, 1.69, 31.75], [-1.15, 1.69, 31.57], [-4.72, 0.06, 31.5], [-8.4, 0.04, 31.12], [-3.35, 1.69, 31.72], [-0.43, 6.63, 30.61], [-5.39, 3.38, 52.83], [-8.62, 5.07, 52.09], [-3.14, 3.38, 52.1], [-9.94, 3.38, 51.75], [-6.35, 5.07, 51.9], [-1.15, 5.07, 51.64], [-4.17, 5.07, 50.66], [-6.81, 3.38, 50.19], [-10.09, 3.38, 49.61], [-4.8, 3.38, 49.19], [-1.17, 5.07, 49.16], [-8.12, 5.08, 48.87], [-2.53, 3.38, 48.44], [-5.44, 5.07, 47.96], [-0.2, 5.07, 47.17], [-7.84, 3.39, 46.66], [-3.0, 5.07, 46.37], [-6.41, 5.07, 45.97], [-10.04, 3.38, 45.91], [-4.84, 3.39, 45.53], [-1.69, 3.38, 44.9], [-9.6, 5.08, 44.35], [-6.44, 5.07, 43.72], [-1.24, 5.08, 43.34], [-4.88, 3.38, 43.28], [-8.29, 3.39, 42.88], [-3.44, 5.07, 42.59], [-0.6, 3.39, 42.08], [-5.83, 3.39, 41.28], [-8.68, 5.07, 40.78], [-3.05, 3.39, 40.49], [-10.11, 3.39, 40.08], [-6.48, 5.08, 40.03], [-1.21, 5.07, 39.65], [-4.36, 5.08, 39.01], [-6.92, 3.38, 38.46], [-10.08, 3.39, 37.83], [-4.81, 3.38, 37.45], [-1.17, 5.07, 37.4], [-8.24, 5.07, 36.99], [-2.6, 3.39, 36.7], [-5.44, 5.07, 36.19], [-0.02, 5.08, 35.5], [-7.77, 3.36, 34.94], [-3.06, 5.08, 34.65], [-6.45, 5.07, 34.26], [-9.98, 3.38, 34.22], [-4.97, 3.45, 33.69], [-1.58, 3.4, 33.35], [-9.31, 5.08, 32.72], [-6.39, 5.08, 31.05], [-1.33, 5.08, 31.82], [-4.72, 3.32, 31.5], [-8.4, 3.34, 31.12], [-3.47, 5.08, 31.27], [-0.43, 3.52, 30.61]], "largest_force_eV_per_A": 0.015}, "run_times": ["structure search with the learned potential PET-MAD and D3 (224 atoms): 342 s on 16 vCPUs (AMD EPYC).", "r²SCAN+rVV10 potentials and edges of a bulk crystal in our DFT code, 2 runs (28 atoms): 8 to 9 s each on 16 vCPUs (AMD EPYC).", "HSE06 band edges of a bulk crystal in our DFT code, 2 runs (28 atoms): 7 to 22 s each on 60 vCPUs (AMD EPYC).", "r²SCAN+rVV10 relaxation of a slab in our DFT code, 3 runs (112 to 224 atoms): 369 to 2,213 s each on 16 vCPUs (Intel Xeon).", "r²SCAN+rVV10 single point of a slab in our DFT code, 3 runs (112 to 224 atoms): 71 to 387 s each on 16 vCPUs (Intel Xeon)."]}